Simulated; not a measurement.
{"series": "added HF (3/2 for each (1×1) cell), on bare (001) faces of the class: oxide", "what_changes": "the material, and with it the slab's cell and thickness", "about": "These values are gathered from the members' own records, and the series may have further members that aren't given here. A pair of members is compared in the methods that have both. The methods disagree on it if two put it in opposite orders, each by more than any stated margin, and it's otherwise too close to tell if one is within that margin. Signs are counted likewise. A percentage is null where the mean size is within the margin. Agreement between methods doesn't show that they're right.", "quantities": [{"quantity": "the mean energy of HF(g) → HF(surface, split or whole), in eV", "methods_and_checks": [{"for": ["a rearranged form of bare monoclinic HfO₂(001), at 5.7 per nm²", "a rearranged form of bare monoclinic ZrO₂(001), at 5.6 per nm²"], "about": "r²SCAN+rVV10, on the lowest structures that a search on learned potentials and DFT's relaxations found. A mean or a change counts from the starting surface. RPBE, rev-vdW-DF2 and HSE06 are single points on the r²SCAN+rVV10 structures and lattice, and of those only rev-vdW-DF2 has dispersion. The cell keeps the untreated lattice, so a modified layer can be strained. Energies have no zero-point, thermal or spin–orbit terms, and none is a barrier. These values haven't been checked against measurements. The starting surface is a rearranged form, which a search with nothing added found below the surface as it was first made."}, {"for": ["bare monoclinic WO₃(001), at 2.8 per nm²"], "about": "r²SCAN+rVV10, on the lowest structures that a search on learned potentials and DFT's relaxations found. A mean or a change counts from the starting surface. RPBE, rev-vdW-DF2 and HSE06 are single points on the r²SCAN+rVV10 structures and lattice, and of those only rev-vdW-DF2 has dispersion. The cell keeps the untreated lattice, so a modified layer can be strained. Energies have no zero-point, thermal or spin–orbit terms, and none is a barrier. These values haven't been checked against measurements."}], "members": [{"member": "a rearranged form of bare monoclinic HfO₂(001), at 5.7 per nm²", "note": "Back bonds broken in the cell: 2. Added atoms that lie beneath a neighbour, other than H on N, O or a halogen: 0. Still whole: 0 of the 6 HF. New bonds among the surface's own atoms: 2 Hf–O. These changes count from the rearranged start. Of the back bonds of the surface as it was first made it breaks fewer (none), so some may only undo that rearrangement.", "r²SCAN+rVV10": -2.27, "RPBE": -1.41, "rev-vdW-DF2": -1.97, "HSE06": -1.92}, {"member": "a rearranged form of bare monoclinic ZrO₂(001), at 5.6 per nm²", "note": "Back bonds broken in the cell: 2. Added atoms that lie beneath a neighbour, other than H on N, O or a halogen: 0. Still whole: 0 of the 6 HF. Formed, and still on the surface: 2 H₂O (2 bonded to an atom of the surface).", "r²SCAN+rVV10": -2.16, "RPBE": -1.37, "rev-vdW-DF2": -1.9, "HSE06": -1.82}, {"member": "bare monoclinic WO₃(001), at 2.8 per nm²", "note": "The added atoms lie on the surface, and break none of its back bonds. Still whole: 0 of the 3 HF. Formed, and still on the surface: 1 H₂O (1 bonded to an atom of the surface).", "r²SCAN+rVV10": -1.05, "RPBE": -0.16, "rev-vdW-DF2": -0.84, "HSE06": -0.59}], "agreement": {"margin": 0.03, "all methods": {"on_each_member's_sign": {"agree": 3, "disagree": 0}, "on_each_pair's_order": {"agree": 3, "disagree": 0}}, "RPBE against r²SCAN+rVV10": {"on_each_member's_sign": {"agree": 3, "disagree": 0}, "on_each_pair's_order": {"agree": 3, "disagree": 0}, "mean_difference": 0.847, "mean_absolute_difference_as_percent_of_the_mean_size": 46.4, "mean_absolute_difference_in_changes_between_members_as_percent_of_their_mean_size": 8.2}, "rev-vdW-DF2 against r²SCAN+rVV10": {"on_each_member's_sign": {"agree": 3, "disagree": 0}, "on_each_pair's_order": {"agree": 3, "disagree": 0}, "mean_difference": 0.257, "mean_absolute_difference_as_percent_of_the_mean_size": 14.1, "mean_absolute_difference_in_changes_between_members_as_percent_of_their_mean_size": 7.4}, "HSE06 against r²SCAN+rVV10": {"on_each_member's_sign": {"agree": 3, "disagree": 0}, "on_each_pair's_order": {"agree": 3, "disagree": 0}, "mean_difference": 0.383, "mean_absolute_difference_as_percent_of_the_mean_size": 21.0, "mean_absolute_difference_in_changes_between_members_as_percent_of_their_mean_size": 9.8}}}, {"quantity": "the rise of the vacuum level over the slab's inside, in eV", "methods_and_checks": [{"for": ["a rearranged form of bare monoclinic HfO₂(001), at 5.7 per nm²", "a rearranged form of bare monoclinic ZrO₂(001), at 5.6 per nm²"], "about": "r²SCAN+rVV10, on the lowest structures that a search on learned potentials and DFT's relaxations found. A mean or a change counts from the starting surface. RPBE, rev-vdW-DF2 and HSE06 are single points on the r²SCAN+rVV10 structures and lattice, and of those only rev-vdW-DF2 has dispersion. The cell keeps the untreated lattice, so a modified layer can be strained. Energies have no zero-point, thermal or spin–orbit terms, and none is a barrier. These values haven't been checked against measurements. The starting surface is a rearranged form, which a search with nothing added found below the surface as it was first made. A rebuilt layer's shift of levels depends on the structure that its search ended in, which all the methods share. In 76 such layers a second search moved it by a mean 22% (0.24 eV) in r²SCAN+rVV10, and by up to 2 eV, with a change of sign. It moved 78 plain overlayers' shifts by a mean 4%, and seven of those by 0.05 to 0.5 eV."}, {"for": ["bare monoclinic WO₃(001), at 2.8 per nm²"], "about": "r²SCAN+rVV10, on the lowest structures that a search on learned potentials and DFT's relaxations found. A mean or a change counts from the starting surface. RPBE, rev-vdW-DF2 and HSE06 are single points on the r²SCAN+rVV10 structures and lattice, and of those only rev-vdW-DF2 has dispersion. The cell keeps the untreated lattice, so a modified layer can be strained. Energies have no zero-point, thermal or spin–orbit terms, and none is a barrier. These values haven't been checked against measurements."}], "members": [{"member": "a rearranged form of bare monoclinic HfO₂(001), at 5.7 per nm²", "r²SCAN+rVV10": -0.36, "RPBE": -0.32, "rev-vdW-DF2": -0.36, "HSE06": -0.34}, {"member": "a rearranged form of bare monoclinic ZrO₂(001), at 5.6 per nm²", "r²SCAN+rVV10": -0.65, "RPBE": -0.61, "rev-vdW-DF2": -0.64, "HSE06": -0.66}, {"member": "bare monoclinic WO₃(001), at 2.8 per nm²", "r²SCAN+rVV10": 0.12, "RPBE": 0.12, "rev-vdW-DF2": 0.1, "HSE06": 0.16}], "agreement": {"margin": 0.03, "all methods": {"on_each_member's_sign": {"agree": 3, "disagree": 0}, "on_each_pair's_order": {"agree": 3, "disagree": 0}}, "RPBE against r²SCAN+rVV10": {"on_each_member's_sign": {"agree": 3, "disagree": 0}, "on_each_pair's_order": {"agree": 3, "disagree": 0}, "mean_difference": 0.0267, "mean_absolute_difference_as_percent_of_the_mean_size": 7.1, "mean_absolute_difference_in_changes_between_members_as_percent_of_their_mean_size": 5.2}, "rev-vdW-DF2 against r²SCAN+rVV10": {"on_each_member's_sign": {"agree": 3, "disagree": 0}, "on_each_pair's_order": {"agree": 3, "disagree": 0}, "mean_difference": -0.00333, "mean_absolute_difference_as_percent_of_the_mean_size": 2.7, "mean_absolute_difference_in_changes_between_members_as_percent_of_their_mean_size": 3.9}, "HSE06 against r²SCAN+rVV10": {"on_each_member's_sign": {"agree": 3, "disagree": 0}, "on_each_pair's_order": {"agree": 3, "disagree": 0}, "mean_difference": 0.0167, "mean_absolute_difference_as_percent_of_the_mean_size": 6.2, "mean_absolute_difference_in_changes_between_members_as_percent_of_their_mean_size": 6.5}}}]}